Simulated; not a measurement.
{"subject": "Segregation of B to the Σ5 (310)[001] symmetric tilt boundary of Rh (fcc)", "series": ["Guests at the Σ5 (310)[001] symmetric tilt boundary of Rh (fcc), in which the guest changes", "B at the grain boundaries of Rh (fcc), in which the boundary changes", "B at the Σ5 (310)[001] symmetric tilt boundary of fcc metals, in which the host changes"], "method": "Plane-wave PAW r²SCAN, at a cutoff of 450 eV, with no spin–orbit coupling, zero-point energy or entropy. The periodic cell has 152 sites and one guest for every 0.91 nm² of the boundary, 9.7 Å from its images. Its size is fixed, and its second boundary, whose atoms are held, is 11.8 Å away. The learned potential PET-MAD proposed forms at the boundary from 53 starts. r²SCAN relaxed 7 of those forms, mostly the likeliest to be lowest. The perfect crystal, in a cell of 108 sites, was searched likewise. The starts had the guest both on sites and in holes, and an atom that it replaces goes to the perfect crystal. A guest beside a vacancy wasn't tried, and a large one may lie lower there. Relaxations ran to 0.015 eV/Å, looser than the program's default, on 4 k-points with a Gaussian smearing of 0.25 eV. Each energy is a single point on 28 k-points, at a smearing of 0.15 eV, with a search for lower electronic states, extrapolated to no smearing. In those the program solves a few k-points and interpolates to the rest, which isn't its default, and the search's trials take a coarser mesh. The other cells' meshes are about as dense. The other methods are such single points on r²SCAN's lowest structures, scaled to their own volume of Rh: PBEsol (360 eV, lengths × 0.9943) and RPBE (360 eV, lengths × 1.0142). Neighbours are an element's atoms up to 1.25 times as far as its nearest. A segregation energy is a form's energy less that of the guest's lowest form in the perfect crystal, so a negative one means that the boundary binds it. Whether the guest would dissolve or precipitate isn't tested.", "known_errors": "In our tests on 14 cases in metals, twice the area moved the lowest segregation energy by 0.04 eV on average (6% of the mean size, and at most 0.20 eV), and the change in the work of separation by 0.05 eV on average (5% of the mean size, and at most 0.39 eV). Harder searches on other potentials found a form over 0.05 eV lower, in the bulk or at the boundary, in none of 40 random cases, and on the faces in 1 of 40.", "lab_check": "This sort missed its lab check, of segregation energies in metals. Differences between guests' enthalpies in one metal were off by 0.43 eV, or 139% of their measured size. The median of three of our higher-energy boundaries stood for a polycrystal. Ours is the lowest site's energy at 0 K, while a measurement is made hot, and averages over many sites.", "clean_boundary": {"method": "r²SCAN", "crystal": "fcc", "sigma": 5, "disorientation_deg": 36.87, "energy_J_m2": 1.458, "excess_volume_A": 0.35, "work_of_separation_J_m2": 4.14, "roomiest_hole_radius_A": 2.08, "roomiest_hole_radius_in_the_bulk_A": 1.9, "repeat_in_coincidence_cells": 1, "found_by": "A search of 3,467 trials on interatomic potentials, ranked by the learned PET-MAD, varied the grains' slide, the boundary's number of atoms and its repeat, at the crystal's composition. r²SCAN relaxed the lowest candidates, and this is the lowest of those that ended soundly, or the simplest that ties with it."}, "in_the_perfect_crystal": [{"form": "interstitial", "r²SCAN": {"nearest_site_of_the_clean_cell_A": 1.9, "guest_to_neighbours_A": {"Rh": [2.03, 2.03, 2.03, 2.03, 2.03, 2.03]}, "guest_Voronoi_volume_A3": 8.3, "largest_move_of_the_host_A": 0.13, "guest_Bader_charge_e": 0.31}}, {"form": "in place of Rh", "r²SCAN": {"site_without_the_guest": {"neighbours": "12 Rh at a mean 2.69 Å", "Voronoi_volume_A3": 13.7}, "guest_off_that_site_A": 1.31, "guest_to_neighbours_A": {"Rh": [2.03, 2.03, 2.03, 2.03, 2.49]}, "guest_Voronoi_volume_A3": 12.1, "largest_move_of_the_host_A": 0.06, "guest_Bader_charge_e": 0.33, "above_the_lowest_eV": 1.23}}], "at_the_boundary": [{"form": "interstitial, 0.8 Å from the plane", "such_places_per_nm2": 8.76, "r²SCAN": {"nearest_site_of_the_clean_cell_A": 2.0, "guest_to_neighbours_A": {"Rh": [2.06, 2.1, 2.18, 2.2, 2.2, 2.5, 2.5]}, "guest_Voronoi_volume_A3": 9.9, "largest_move_of_the_host_A": 0.08, "guest_Bader_charge_e": 0.22, "segregation_energy_eV": -1.08}}, {"form": "interstitial, 0.9 Å from the plane", "such_places_per_nm2": 8.76, "r²SCAN": {"nearest_site_of_the_clean_cell_A": 1.82, "guest_to_neighbours_A": {"Rh": [2.03, 2.04, 2.04, 2.06, 2.12, 2.13]}, "guest_Voronoi_volume_A3": 8.9, "largest_move_of_the_host_A": 0.22, "guest_Bader_charge_e": 0.25, "segregation_energy_eV": -0.76}}, {"form": "interstitial, 0.4 Å from the plane", "such_places_per_nm2": 8.76, "r²SCAN": {"nearest_site_of_the_clean_cell_A": 1.79, "guest_to_neighbours_A": {"Rh": [2.01, 2.01, 2.03, 2.04, 2.13]}, "guest_Voronoi_volume_A3": 10.3, "largest_move_of_the_host_A": 0.23, "guest_Bader_charge_e": 0.35, "segregation_energy_eV": -0.71}}, {"form": "interstitial, 2.1 Å from the plane", "such_places_per_nm2": 8.76, "r²SCAN": {"nearest_site_of_the_clean_cell_A": 1.16, "guest_to_neighbours_A": {"Rh": [2.04, 2.07, 2.1, 2.11, 2.16]}, "guest_Voronoi_volume_A3": 10.4, "largest_move_of_the_host_A": 1.07, "guest_Bader_charge_e": 0.29, "segregation_energy_eV": -0.44}}, {"form": "interstitial, 4.0 Å from the plane", "such_places_per_nm2": 8.76, "r²SCAN": {"nearest_site_of_the_clean_cell_A": 1.84, "guest_to_neighbours_A": {"Rh": [2.02, 2.02, 2.03, 2.03, 2.04, 2.06]}, "guest_Voronoi_volume_A3": 8.4, "largest_move_of_the_host_A": 0.2, "guest_Bader_charge_e": 0.3, "segregation_energy_eV": -0.07}}, {"form": "interstitial, 3.5 Å from the plane", "such_places_per_nm2": 8.76, "r²SCAN": {"nearest_site_of_the_clean_cell_A": 1.83, "guest_to_neighbours_A": {"Rh": [2.01, 2.02, 2.02, 2.02, 2.03, 2.03]}, "guest_Voronoi_volume_A3": 8.2, "largest_move_of_the_host_A": 0.2, "guest_Bader_charge_e": 0.31, "segregation_energy_eV": 0.16}}], "lowest_form": {"segregation_energy_eV": {"r²SCAN": -1.08, "PBEsol": -1.28, "RPBE": -0.92}, "agreement": "The methods agree on the sign. In r²SCAN, PBEsol and RPBE the boundary binds the guest. They span 0.36 eV, or 28% of the largest."}, "cohesion": {"method": "The cell is parted at the weakest cut that was found for the clean boundary (others may be as weak) by 13 Å of vacuum, with a dipole correction, and relaxed. The change in the work of separation is the guest's energy on the faces less that in its lowest form at the boundary (Rice and Wang's measure), so a positive one strengthens it and a negative one embrittles it. This is ideal brittle parting, with no plasticity, and it matters only as far as the guest gathers there. r²SCAN relaxed 3 of the potential's forms on the faces.", "lab_check": "This sort passed its lab check, of the sign of a guest's effect on cohesion in metals. Most of those measurements are loose, and the size of the change is unchecked.", "with_the_guest_in_its_lowest_form_on_or_just_under_either_face": {"form": "added, in the outermost plane of a face", "r²SCAN": {"guest_to_neighbours_A": {"Rh": [2.01, 2.02, 2.04, 2.04, 2.27]}, "largest_move_of_the_host_A": 0.15, "guest_Bader_charge_e": 0.23, "change_in_work_function_eV": 0.08, "segregation_energy_eV": -1.12}, "change_in_work_of_separation_eV_per_guest": {"r²SCAN": -0.03, "PBEsol": 0.14, "RPBE": 0.03}, "at_this_coverage": {"r²SCAN": {"J_m2": -0.01, "percent_of_the_clean_work": -0.1}}, "agreement": "In PBEsol it raises the work of separation of the boundary. In r²SCAN and RPBE the value is within 0.05 eV of zero. They span 0.17 eV, or 121% of the largest."}, "with_the_guest_left_where_that_cut_finds_it": {"form": "added, 0.6 Å beneath the outermost plane of a face, though open to the vacuum", "r²SCAN": {"guest_to_neighbours_A": {"Rh": [2.02, 2.03, 2.04, 2.04, 2.35]}, "largest_move_of_the_host_A": 0.16, "guest_Bader_charge_e": 0.23, "change_in_work_function_eV": 0.04, "segregation_energy_eV": -1.06}, "change_in_work_of_separation_eV_per_guest": {"r²SCAN": 0.02, "PBEsol": 0.17, "RPBE": 0.08}, "at_this_coverage": {"r²SCAN": {"J_m2": 0.0, "percent_of_the_clean_work": 0.1}}, "agreement": "In PBEsol and RPBE it raises the work of this parting, which isn't the easiest. In r²SCAN the value is within 0.05 eV of zero. They span 0.15 eV, or 88% of the largest."}}, "structure": {"about": "The lowest form at the boundary, relaxed in r²SCAN, in Å, from the guest outwards. The boundary is normal to z.", "cell": [[7.601, 6.009, 0.0], [-7.601, 6.009, 0.0], [0.0, 0.0, 23.541]], "atoms": "B 0.00 0.00 0.00; Rh 0.00 1.02 -1.79; Rh 0.00 -2.09 0.20; Rh 0.00 1.56 1.52; Rh 1.93 -0.26 1.03; Rh -1.93 -0.26 1.03; Rh -1.90 -0.89 -1.36; Rh 1.90 -0.89 -1.36; Rh -1.92 2.08 -0.18; Rh 1.92 2.08 -0.18; Rh 0.00 -0.86 2.76; Rh 0.00 -1.42 -3.06; Rh 1.90 -2.67 2.11; Rh -1.90 -2.68 2.11; Rh -1.90 0.96 3.37; Rh 1.91 0.96 3.37; Rh 0.00 3.99 0.23; Rh 1.90 0.39 -3.64; Rh -1.90 0.39 -3.64; Rh -1.90 2.79 -2.54; Rh 1.90 2.79 -2.54; Rh 3.79 -2.04 0.24; Rh -3.80 -2.04 0.24; Rh -3.81 1.00 -1.77; Rh 3.81 1.00 -1.77; Rh 1.90 3.34 2.11; Rh -1.90 3.34 2.11; Rh 3.80 1.55 1.53; Rh -3.80 1.55 1.53; Rh -1.90 -3.96 -0.16; Rh 1.91 -3.96 -0.16; Rh 1.90 -3.22 -2.51; Rh -1.90 -3.22 -2.51; Rh 0.00 -4.49 1.54; Rh -3.82 -0.86 2.75; Rh 3.82 -0.86 2.75; Rh 0.00 2.22 -4.28; Rh 0.00 2.76 3.96; Rh 3.80 -1.41 -3.03; Rh -3.80 -1.41 -3.03; Rh 0.00 -3.25 3.94; Rh -1.90 -1.46 4.51; Rh 1.90 -1.46 4.51; Rh 0.00 0.35 5.14; Rh 0.00 -5.01 -1.75; Rh 0.00 -0.21 -5.45; Rh 0.00 4.60 -3.02; Rh -1.90 -2.01 -4.87; Rh 1.90 -2.01 -4.87; Rh 0.00 -3.82 -4.24; Rh 5.70 -0.26 1.03; Rh -5.70 -0.26 1.03; Rh 0.00 5.14 2.74; Rh -5.70 -0.91 -1.34; Rh 5.70 -0.91 -1.34; Rh -3.80 2.20 -4.24; Rh 3.80 2.20 -4.24; Rh -3.80 2.75 3.94; Rh 3.80 2.75 3.94; Rh -3.80 0.35 5.14; Rh 3.80 0.35 5.14; Rh -1.90 2.16 5.76; Rh 1.90 2.16 5.76; Rh -1.90 1.58 -6.03; Rh 1.90 1.58 -6.03; Rh -1.90 4.00 -4.87; Rh 1.90 4.00 -4.88; Rh -3.80 -0.21 -5.45; Rh 3.80 -0.21 -5.45; Rh 0.00 -2.06 6.34; Rh -5.70 0.96 3.37; Rh 5.71 0.96 3.37; Rh 5.70 0.38 -3.61; Rh -5.70 0.38 -3.61; Rh 0.00 -2.63 -6.64; Rh -1.90 -0.26 6.91; Rh 1.90 -0.26 6.91; Rh -1.90 -3.85 5.76; Rh 1.90 -3.85 5.76; Rh -5.71 -1.46 4.53; Rh 5.71 -1.47 4.53; Rh 0.00 3.96 6.35; Rh 0.00 3.40 -6.67; Rh -1.90 -0.82 -7.27; Rh 1.90 -0.82 -7.27; Rh 0.00 -5.66 5.14; Rh -3.80 -2.06 6.34; Rh 3.80 -2.06 6.34; Rh 0.00 1.55 7.54; Rh -1.90 -4.43 -6.02; Rh 1.90 -4.43 -6.02; Rh 0.00 0.97 -7.85; Rh 0.00 5.80 -5.45; Rh -3.80 -2.62 -6.65; Rh 3.80 -2.62 -6.65; Rh -3.80 1.55 7.54; Rh 3.80 1.55 7.54; Rh 0.00 -4.46 7.54; Rh -3.80 0.97 -7.85; Rh 3.80 0.97 -7.85; Rh -1.90 -2.64 8.17; Rh 0.00 -0.85 8.75; Rh 1.90 -2.64 8.17; Rh -5.70 -0.26 6.91; Rh 5.70 -0.26 6.91; Rh -1.90 3.37 8.17; Rh 1.90 3.37 8.17; Rh -1.90 2.77 -8.42; Rh 1.90 2.77 -8.42; Rh 0.00 -1.44 -9.05; Rh -1.90 -3.24 -8.42; Rh 1.90 -3.24 -8.42; Rh -5.70 -0.82 -7.27; Rh 5.70 -0.82 -7.27; Rh 0.00 -5.04 -7.84; Rh -1.90 0.96 9.25; Rh 1.90 0.96 9.25; Rh -3.80 -0.85 8.75; Rh 3.80 -0.85 8.75; Rh -1.90 0.37 -9.67; Rh 1.90 0.37 -9.68; Rh -3.80 -1.44 -9.05; Rh 3.80 -1.44 -9.05; Rh 0.00 4.57 -9.05; Rh 0.00 5.16 8.75; Rh 0.00 2.75 10.03; Rh 0.00 2.17 -10.26; Rh 0.00 -3.26 10.03; Rh -1.90 -1.35 10.43; Rh 1.90 -1.35 10.43; Rh -5.70 0.96 9.25; Rh 5.70 0.96 9.25; Rh 0.00 -3.84 -10.26; Rh -3.80 2.75 10.03; Rh 3.80 2.75 10.03; Rh -1.90 -2.04 -10.76; Rh 1.90 -2.04 -10.76; Rh -3.80 2.17 -10.26; Rh 3.80 2.17 -10.26; Rh -5.70 0.37 -9.68; Rh 5.71 0.37 -9.68; Rh 0.00 -0.25 -11.53; Rh -1.90 3.97 -10.76; Rh 1.90 3.97 -10.76; Rh -1.90 1.65 11.60; Rh 1.90 1.65 11.60; Rh -5.70 -1.35 10.43; Rh 5.70 -1.35 10.43; Rh -3.80 -0.25 -11.53; Rh 3.80 -0.25 -11.53; Rh -1.90 -4.36 11.60; Rh 1.90 -4.36 11.60; Rh 0.00 5.76 -11.53"}, "run_times": ["relaxations with the learned potential PET-MAD, which propose the guest's sites, 3 runs (108 to 152 atoms): 91 to 265 s each on 16 vCPUs (AMD EPYC, Intel Xeon).", "r²SCAN relaxation, 13 runs (108 to 153 atoms): 100 to 910 s each on 8 vCPUs (AMD EPYC, Intel Xeon).", "r²SCAN single point, with a search for lower electronic states, in the DFT code, 5 runs (108 to 153 atoms): 33 to 191 s each on one H200.", "r²SCAN single point, with a search for lower electronic states, in the DFT code (109 atoms): 34 s on one H100.", "PBEsol stresses of the perfect crystal, for its lattice, in the DFT code (1 atoms): 6 s on 16 vCPUs (AMD EPYC).", "PBEsol single point, with a search for lower electronic states, in the DFT code, 2 runs (108 to 109 atoms): 144 to 432 s each on 8 vCPUs (AMD EPYC).", "RPBE stresses of the perfect crystal, for its lattice, in the DFT code (1 atoms): 5 s on 16 vCPUs (AMD EPYC).", "RPBE single point, with a search for lower electronic states, in the DFT code, 2 runs (108 to 109 atoms): 247 to 432 s each on 8 vCPUs (AMD EPYC).", "r²SCAN single point, with a search for lower electronic states, in the DFT code, 7 runs (152 to 153 atoms): 1,393 to 3,318 s each on 16 vCPUs (AMD EPYC).", "PBEsol single point, with a search for lower electronic states, in the DFT code, 4 runs (152 to 153 atoms): 28 to 39 s each on one H200.", "PBEsol single point, with a search for lower electronic states, in the DFT code (152 atoms): 404 s on 16 vCPUs (AMD EPYC).", "RPBE single point, with a search for lower electronic states, in the DFT code, 4 runs (152 to 153 atoms): 27 to 37 s each on one H200.", "RPBE single point, with a search for lower electronic states, in the DFT code (152 atoms): 365 s on 16 vCPUs (AMD EPYC).", "r²SCAN relaxation (152 atoms): 291 s on 16 vCPUs (AMD EPYC).", "r²SCAN relaxation, 4 runs (152 to 153 atoms): 16 to 22 s each on one H200."]}